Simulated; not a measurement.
{"formula": "Cs3WH8", "space_group": "I-42m", "property": "magnetic ground state among collinear orders", "method": {"name": "r²SCAN", "program": "dft", "known_error": "On insulators without a U in our tests, it told rightly whether a magnet has a net moment or is an antiferromagnet in 124 of 135, missed measured ordered moments by 0.4 μB on average, and gave an order to 9 of 22 that really have none. Its competing phases and elements may have used any of our builds. Put on one zero, their energies agreed within 0.13 meV per atom in nine of ten, but about one magnetic run in fifty ended in another state."}, "notes": ["The moments are spins alone, and a site's is that within a sphere whose radius is about 0.4 of its atom's shortest bond.", "The values with spin–orbit coupling rest on a further run, with no atom moved and the spins started along c. All the others leave it out."], "caution": "Some of these results are doubtful; see the notes after them.", "values": {"magnetic_order": "antiferromagnetic", "kind_of_order_is_decided_in_this_method": true, "net_moment_μB_per_formula_unit": 0.0, "site_moments_μB": {"W": [0.29, -0.29]}, "with_spin_orbit": {"sizes_of_spin_moments_μB": {"W": 0.29}}, "without_it_on_the_same_k_points": {"sizes_of_spin_moments_μB": {"W": 0.29}}, "list_of_orders": [{"order": "the ground state's order (spins opposed in all of the W–W pairs at 6.57 Å and none at 6.94 Å)", "energy_meV_per_magnetic_atom": -1.8}, {"order": "spins opposed in half of the W–W pairs at 6.57 Å and half at 6.94 Å", "energy_meV_per_magnetic_atom": -1.0}, {"order": "spins opposed in half of the W–W pairs at 6.57 Å and all at 6.94 Å", "energy_meV_per_magnetic_atom": -0.9}, {"order": "parallel spins", "energy_meV_per_magnetic_atom": 0}]}, "structure": {"cell": {"a": 6.94, "c": 8.749}, "sites": [["Cs", "2a", 0, 0, 0], ["Cs", "4d", 0, 0.5, 0.25], ["W", "2b", 0, 0, 0.5], ["H", "8i", 0.1005, 0.1005, 0.3331], ["H", "8i", 0.1787, 0.1787, 0.5535]], "relaxed_in": "r²SCAN", "starting_structure": "a guess, made by putting other elements into another crystal's structure, and relaxing or resizing it with learned potentials"}, "ground_state": {"method": "r²SCAN", "program": "dft", "energy_above_hull_meV_per_atom": 0}, "notes_on_the_results": {"notes": ["By their coarse meshes of k-points, the list's energies can be several meV off.", "Spins are opposed in all of the W–W pairs at 6.57 Å and in none at 6.94 Å. The spins form alternating (001) layers, 4.4 Å apart. With its spins parallel, the net moment is 1.00 μB per formula unit, which counts the spin outside the spheres too.", "This is the lowest state found from five collinear starts. The list's distances and energies, per W, are from rougher runs with fewer k-points, on the structure relaxed from parallel spins. With the full k-points, and relaxed only where that promised a gain, this state lies 1.8 meV per W below parallel spins. Relaxing this order promised next to no gain, so its structure is the one to which the parallel start relaxed. The list leaves out the state without moments, which lies at +434.", "Where a spin is spread over several atoms, as here, the gap in r²SCAN was typically about half of HSE06's in our tests."]}}